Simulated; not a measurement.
{"material": "amorphous Ge₄₀Si₇Se₅₃", "family": "chalcogenide glasses", "design": {"Ge": 40, "As": 0, "Sb": 0, "Si": 7, "Ga": 0, "chalcogens": {"Se": 100}}, "nominal_atomic_percent": {"Ge": 40, "Si": 7, "Se": 53.0}, "method": "One small cell of this glass, which a learned potential quenched from the melt. r²SCAN-D3 in the DFT code relaxed the atoms without spin, in a cell whose volume the potential had set, and HSE06 was run on the result. A gap lies between a cell's highest filled and lowest empty levels at Γ. The gap without tail states leaves about four orbitals per hundred atoms out of each band. The formation energy is from the elements' crystals, with no correction. The quench is many orders of magnitude faster than any real melt's, and the glass has no hydrogen or pores, so a deposited film may be denser or lighter. This composition may crystallise or unmix when it is really melted. In tests r²SCAN-D3 lowered the potential's resting cells by 20 to 75 meV/atom, so the potential's structures are approximate.", "check_against_measurements": "None of these values has been checked against measurements.", "atoms_in_the_cell": {"Ge": 32, "Se": 42, "Si": 6}, "shows_crystalline_order": false, "formation_energy_ev_per_atom": -0.173, "r2scan_gap_ev": 1.142, "r2scan_gap_without_tail_states_ev": 1.671, "hse06_gap_ev": 1.514, "hse06_gap_without_tail_states_ev": 2.072, "relaxation": {"converged": true, "steps": 20, "energy_change_ev": -2.639, "largest_force_left_ev_per_angstrom": 0.057}, "structure_from_the_learned_potential": {"cubic_cell_side_angstrom": 13.014, "positions_angstrom": {"Ge": [[10.683, 11.853, 3.102], [3.288, 8.394, 6.715], [8.427, 0.127, 12.351], [1.01, 11.471, 5.432], [7.882, 12.19, 3.017], [1.657, 1.708, 9.546], [5.642, 10.254, 5.481], [10.327, 0.372, 9.732], [6.442, 1.919, 7.117], [3.116, 8.304, 2.696], [3.136, 6.274, 12.827], [12.279, 8.024, 1.407], [1.906, 0.774, 5.151], [9.176, 5.829, 1.366], [11.854, 10.435, 4.822], [10.759, 10.2, 7.169], [12.017, 2.852, 6.563], [5.015, 5.482, 9.949], [8.438, 5.569, 5.0], [9.928, 2.89, 9.427], [12.79, 0.244, 10.408], [6.225, 2.021, 1.477], [3.393, 12.107, 7.808], [5.188, 11.928, 0.198], [2.06, 3.423, 11.38], [11.309, 6.744, 5.424], [11.395, 6.426, 8.909], [0.959, 2.723, 0.53], [2.198, 7.1, 9.41], [6.972, 9.999, 10.877], [1.419, 1.45, 2.724], [7.558, 5.043, 9.151]], "Se": [[4.778, 10.151, 7.916], [12.89, 4.769, 4.98], [5.342, 12.868, 2.509], [3.681, 0.43, 9.734], [7.652, 7.734, 11.706], [11.256, 10.699, 1.01], [12.756, 7.486, 7.336], [8.43, 7.579, 3.112], [6.099, 1.059, 12.125], [1.643, 8.646, 0.851], [2.892, 9.928, 4.593], [12.066, 1.515, 3.492], [6.766, 5.286, 0.909], [9.054, 7.018, 8.343], [2.999, 6.096, 3.621], [1.573, 12.155, 1.887], [5.205, 8.779, 1.594], [12.647, 8.286, 3.927], [12.153, 1.173, 12.71], [7.216, 0.028, 8.559], [8.38, 10.285, 6.214], [12.599, 4.603, 1.245], [4.164, 0.23, 5.84], [3.332, 5.206, 8.294], [12.064, 4.085, 8.945], [5.615, 7.645, 5.94], [8.573, 3.473, 7.428], [8.625, 1.171, 1.624], [9.328, 10.382, 10.07], [11.421, 7.448, 11.057], [1.404, 2.298, 7.04], [4.201, 7.617, 10.957], [1.15, 5.684, 11.351], [10.691, 12.838, 7.259], [7.839, 0.908, 5.104], [1.134, 11.311, 7.813], [4.371, 3.97, 11.82], [6.238, 4.298, 4.651], [7.545, 10.942, 0.242], [8.766, 4.167, 11.054], [0.596, 11.193, 11.304], [9.496, 4.025, 3.273]], "Si": [[11.793, 3.794, 3.206], [12.973, 12.064, 0.279], [9.388, 8.157, 10.366], [8.449, 12.486, 6.739], [5.199, 6.216, 4.184], [6.35, 6.97, 2.354]]}}, "structure_relaxed_by_dft": {"cubic_cell_side_angstrom": 13.014, "positions_angstrom": {"Ge": [[10.695, 12.193, 3.15], [3.383, 7.405, 6.826], [8.092, 13.001, 12.329], [1.182, 11.466, 5.435], [7.83, 12.221, 2.931], [1.655, 1.816, 9.44], [5.319, 10.281, 5.838], [10.235, 0.25, 9.596], [6.516, 1.98, 7.005], [2.66, 7.993, 3.034], [2.489, 6.7, 0.224], [11.995, 8.425, 1.059], [2.212, 0.769, 5.149], [8.969, 5.828, 1.227], [11.955, 10.626, 4.741], [10.789, 10.218, 7.018], [12.203, 2.923, 6.47], [5.091, 5.653, 10.521], [8.734, 5.537, 4.942], [10.002, 2.814, 9.269], [12.742, 0.318, 10.097], [5.967, 1.792, 1.641], [3.4, 11.993, 8.124], [5.051, 11.559, 0.418], [1.958, 3.566, 11.265], [11.473, 6.913, 5.184], [11.587, 6.557, 8.631], [0.884, 2.652, 0.335], [2.241, 7.425, 9.859], [6.807, 9.752, 11.121], [1.91, 1.502, 2.447], [7.613, 5.073, 8.91]], "Se": [[4.722, 10.052, 8.304], [12.895, 4.77, 4.757], [5.298, 12.545, 2.744], [3.69, 0.608, 9.811], [7.87, 7.485, 11.564], [11.161, 10.967, 0.945], [0.024, 7.5, 7.044], [8.454, 7.602, 3.05], [5.722, 0.82, 12.336], [1.231, 8.898, 0.255], [2.931, 9.937, 4.744], [12.44, 1.454, 3.415], [6.544, 5.314, 1.079], [9.291, 7.036, 8.046], [3.232, 5.868, 4.624], [1.744, 12.213, 1.562], [4.937, 8.717, 2.064], [12.634, 8.529, 3.616], [12.074, 1.154, 12.5], [7.31, 0.047, 8.472], [8.464, 10.346, 5.908], [12.485, 4.517, 1.069], [4.321, 0.002, 6.152], [3.372, 5.525, 8.606], [12.105, 4.198, 8.809], [5.919, 7.564, 6.388], [8.812, 3.43, 7.26], [8.497, 1.159, 1.526], [8.925, 10.382, 9.833], [11.556, 7.755, 10.668], [1.645, 2.397, 7.021], [4.084, 7.759, 11.584], [0.964, 5.758, 11.356], [10.754, 12.833, 7.094], [7.864, 0.937, 5.024], [1.128, 11.329, 7.867], [4.148, 3.87, 11.998], [6.564, 4.222, 4.784], [7.523, 10.747, 0.376], [8.728, 4.026, 10.846], [0.56, 11.292, 11.098], [9.531, 3.878, 3.185]], "Si": [[11.793, 3.659, 3.048], [13.012, 12.119, 0.116], [9.394, 8.235, 10.105], [8.491, 12.475, 6.63], [5.471, 6.173, 4.605], [6.263, 6.989, 2.591]]}}, "run_times": ["a learned potential's quench at 0.5 K/ps in LAMMPS, 4 melts to a run, 4 runs (400 atoms): 7,090 to 7,189 s each on 4 vCPUs (AMD EPYC).", "a learned potential's quench of 6 small cells in LAMMPS (80 atoms): 209 s on 4 vCPUs (AMD EPYC).", "r²SCAN-D3 relaxation, 6 runs (79 to 81 atoms): 82 to 441 s each on 16 vCPUs (AMD EPYC, Intel Xeon).", "r²SCAN-D3 single point, 6 runs (79 to 81 atoms): 16 to 42 s each on 16 vCPUs (Intel Xeon).", "HSE06 single point, 6 runs (79 to 81 atoms): 170 to 481 s each on 16 vCPUs (AMD EPYC, Intel Xeon)."]}